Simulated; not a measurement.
{"formula": "Fr2Rb5O2Br3", "space_group": "I4/mmm", "property": "orbital make-up of the electronic states", "method": {"name": "r²SCAN+rVV10, with Löwdin's projections of the states", "program": "our DFT code", "known_error": "In our tests on 61 crystals, our DFT code and VASP agreed within 0.05 eV on a centre and 1 point on a share nine times in ten, but another choice of orbitals often changes a share by 10 to 60% of itself, and typically moves a centre by 0.1 eV, or by 0.3 for an early metal's d and 0.7 for a metal's p."}, "notes": ["Our DFT code projects the states on free atoms' orbitals, made orthogonal by Löwdin's method, and our own script averages over energy, so counts and shares are approximate.", "A shell's centre is the mean energy of the middle 80% of its filled states, over all its element's atoms, and its marks are the means around their 10% and 90% points. Its count includes its share of the bonds, so a formally empty shell has one too.", "What a shell has below the lowest energy that is counted, as in the 2s bands of N, O and F, is left out, so its count can be short.", "Energies are from the valence-band top, and states are counted down to −12 eV, or −17 for Rb 4p. A shell may have gaps between its marks, so its centre is a mean and needn't be a level. Weight in a distant band can pull a mark far out, and the centre too.", "The shares of the highest filled and the lowest empty state are means over any states that are degenerate with them. Those within 0.3 eV can differ, since a flatter band nearby can outweigh that state.", "These states are calculated without spin–orbit coupling, which would split Br 4p and Rb 4p.", "The remaining notes are on the crystal's structure and ground state.", "Nearly all the compounds of Fr from which the hull is built are copies of like elements' compounds, so a missing competing phase is likelier than usual."], "caution": "Some of these results are doubtful; see the notes after them.", "structure": {"cell": {"a": 5.456, "c": 28.695}, "sites": [["Fr", "4e", 0, 0, 0.1919], ["Rb", "2a", 0, 0, 0], ["Rb", "8g", 0, 0.5, 0.0916], ["O", "4e", 0, 0, 0.0958], ["Br", "2b", 0, 0, 0.5], ["Br", "4e", 0, 0, 0.3288]], "relaxed_in": "r²SCAN+rVV10", "starting_structure": "a guess, made by putting other elements into another crystal's structure, with its cell estimated from like compounds, by learned potentials and a fit to DFT's volumes"}, "values": {"filled_shells": {"Rb 4p": {"electrons_per_atom": 6.0, "centre_eV": -11.59, "lower_mark_eV": -12.2, "upper_mark_eV": -11.0}, "O 2p": {"electrons_per_atom": 5.5, "centre_eV": -0.53, "lower_mark_eV": -0.9, "upper_mark_eV": -0.1}, "Br 4p": {"electrons_per_atom": 5.7, "centre_eV": -3.96, "lower_mark_eV": -4.3, "upper_mark_eV": -3.7}}, "shares_within_0.3_eV_of_the_valence_band_top_percent": {"O 2p": 91, "the rest": 9}, "shares_within_0.3_eV_of_the_conduction_band_bottom_percent": {"O 2p": 2, "Br 4p": 2, "the rest": 97}, "shares_of_the_highest_filled_state_percent": {"O 2p": 94, "the rest": 6}, "shares_of_the_lowest_empty_state_percent": {"the rest": 100}}, "ground_state": {"method": "r²SCAN+rVV10", "program": "our DFT code", "energy_above_hull_meV_per_atom": 10, "magnetic_order": "none"}, "notes_on_the_results": {"notes": ["The highest energy at which Rb 4p holds most of the states is −10.92 eV, and the next band begins 2.20 eV above that.", "The rest of the states lies in shells that aren't named, such as most elements' outer s, or in no orbital, as between the atoms. At the conduction-band bottom it is so large that the named shells are a poor description. Most metals' empty p shells aren't projected on, so their neighbours' counts and shares take in part of that weight.", "The remaining notes are on the crystal's structure and ground state.", "At its size, the gap in r²SCAN+rVV10 is typically 20 to 40% too narrow, by our tests, and can be under half the real one."]}, "run_times": {"this_property": ["Our DFT code, r²SCAN+rVV10 single point with density of states (12 atoms, 6×6×6 k-mesh, 11×11×11 k-mesh for the density of states): 62 s on 16 vCPUs (Intel Xeon)."]}}